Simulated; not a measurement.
{"material": "amorphous Mg₅₅Si₃₇Ti₈ oxynitride with 36% N", "family": "silicate, aluminate and oxynitride glasses", "design": {"Al": 0, "Mg": 55, "Sr": 0, "La": 0, "Y": 0, "Sc": 0, "Ta": 0, "Ti": 8, "nitrogen": 36}, "nominal_atomic_percent": {"Mg": 24.68, "Si": 16.6, "Ti": 3.59, "O": 35.28, "N": 19.85}, "method": "One small cell of this glass, which a learned potential quenched from the melt. r²SCAN in the DFT code relaxed the atoms without spin, in a cell whose volume the potential had set, and HSE06 was run on the result. A gap lies between a cell's highest filled and lowest empty levels at Γ, so tail and defect states count. The formation energy is from the elements' crystals and O₂ and N₂ molecules, with no correction. The quench is many orders of magnitude faster than any real melt's, and the glass has no hydrogen or pores, so a deposited film may be denser or lighter. This composition may crystallise, unmix or lose nitrogen when it is really melted.", "check_against_measurements": "None of these values has been checked against measurements.", "atoms_in_the_cell": {"Mg": 20, "N": 16, "O": 28, "Si": 13, "Ti": 3}, "shows_crystalline_order": false, "formation_energy_ev_per_atom": -2.238, "r2scan_gap_ev": 2.471, "hse06_gap_ev": 3.607, "relaxation": {"converged": true, "steps": 6, "energy_change_ev": -0.12, "largest_force_left_ev_per_angstrom": 0.058}, "structure_from_the_learned_potential": {"cubic_cell_side_angstrom": 9.802, "positions_angstrom": {"Mg": [[5.413, 2.526, 0.354], [8.7, 1.829, 2.237], [7.371, 7.561, 7.287], [5.507, 9.66, 6.056], [2.762, 3.009, 8.123], [5.615, 6.714, 4.968], [9.67, 5.082, 1.385], [0.503, 3.554, 6.036], [0.135, 5.718, 8.385], [6.909, 2.503, 6.516], [7.356, 0.516, 8.757], [2.581, 2.774, 1.997], [0.715, 8.468, 7.668], [1.839, 7.89, 4.924], [3.129, 5.419, 3.245], [6.06, 0.161, 2.427], [8.919, 0.759, 5.627], [6.035, 5.811, 1.802], [2.103, 8.103, 0.669], [9.034, 8.223, 2.988]], "N": [[2.319, 2.418, 5.959], [3.605, 0.049, 6.757], [5.996, 7.46, 0.474], [8.945, 4.829, 5.235], [9.401, 0.47, 3.698], [3.752, 3.4, 3.541], [1.306, 1.307, 1.709], [5.247, 7.573, 6.989], [2.371, 7.289, 6.834], [4.098, 9.139, 1.849], [3.757, 8.089, 9.099], [8.834, 1.462, 0.02], [2.52, 0.025, 4.155], [8.877, 4.246, 9.231], [3.774, 5.212, 8.304], [6.395, 4.932, 3.68]], "O": [[0.164, 7.166, 4.402], [3.486, 3.19, 0.248], [7.661, 9.088, 1.779], [1.75, 4.58, 1.921], [1.154, 8.467, 2.348], [8.101, 8.408, 8.955], [7.212, 0.45, 6.73], [6.849, 5.658, 8.081], [6.143, 2.077, 2.228], [1.142, 2.276, 8.923], [5.337, 9.25, 4.161], [3.617, 7.293, 4.0], [1.429, 4.693, 7.335], [8.446, 6.706, 1.415], [4.012, 5.888, 1.508], [1.099, 9.372, 9.33], [0.896, 0.023, 6.284], [7.466, 2.707, 4.598], [6.612, 2.888, 8.415], [9.318, 6.974, 7.007], [3.328, 4.957, 5.594], [5.616, 0.402, 9.742], [1.389, 6.28, 9.792], [9.033, 2.444, 7.098], [5.07, 2.796, 5.642], [7.494, 7.241, 5.274], [8.78, 3.819, 2.631], [6.228, 4.445, 0.499]], "Si": [[3.869, 8.873, 3.476], [8.944, 6.483, 5.447], [7.181, 4.332, 9.013], [0.69, 0.983, 0.174], [1.115, 0.199, 2.996], [7.994, 4.204, 4.011], [2.733, 5.641, 7.016], [7.637, 7.906, 0.639], [2.35, 0.689, 5.829], [3.556, 3.304, 5.221], [4.844, 8.804, 0.384], [3.681, 8.298, 7.399], [9.305, 2.681, 8.713]], "Ti": [[5.661, 3.155, 3.666], [2.866, 5.106, 0.396], [5.16, 6.494, 8.635]]}}, "structure_relaxed_by_dft": {"cubic_cell_side_angstrom": 9.802, "positions_angstrom": {"Mg": [[5.426, 2.549, 0.348], [8.82, 1.851, 2.242], [7.385, 7.567, 7.311], [5.527, 9.632, 6.017], [2.772, 3.008, 8.141], [5.617, 6.628, 5.008], [9.655, 5.081, 1.385], [0.496, 3.544, 6.019], [0.138, 5.71, 8.371], [6.91, 2.497, 6.514], [7.36, 0.494, 8.771], [2.592, 2.757, 1.986], [0.736, 8.459, 7.694], [1.834, 7.888, 4.913], [3.122, 5.42, 3.247], [6.049, 0.196, 2.377], [8.94, 0.716, 5.655], [6.06, 5.828, 1.785], [2.142, 8.12, 0.692], [9.035, 8.25, 3.005]], "N": [[2.317, 2.414, 5.974], [3.638, 0.049, 6.741], [5.989, 7.465, 0.443], [8.923, 4.829, 5.251], [9.419, 0.479, 3.726], [3.739, 3.405, 3.552], [1.266, 1.327, 1.723], [5.23, 7.54, 6.954], [2.357, 7.294, 6.824], [4.06, 9.119, 1.822], [3.767, 8.078, 9.074], [8.834, 1.448, 0.009], [2.513, 0.016, 4.152], [8.882, 4.24, 9.22], [3.758, 5.212, 8.319], [6.387, 4.957, 3.673]], "O": [[0.154, 7.165, 4.407], [3.488, 3.194, 0.249], [7.653, 9.065, 1.801], [1.749, 4.573, 1.92], [1.126, 8.478, 2.334], [8.134, 8.41, 8.977], [7.214, 0.435, 6.733], [6.863, 5.688, 8.086], [6.084, 2.122, 2.236], [1.142, 2.28, 8.911], [5.326, 9.299, 4.125], [3.628, 7.295, 3.995], [1.424, 4.684, 7.323], [8.42, 6.68, 1.415], [4.008, 5.872, 1.506], [1.151, 9.385, 9.339], [0.915, 0.021, 6.311], [7.415, 2.715, 4.597], [6.607, 2.915, 8.395], [9.319, 6.979, 7.009], [3.319, 4.965, 5.588], [5.636, 0.402, 9.774], [1.393, 6.278, 9.791], [9.038, 2.434, 7.076], [5.065, 2.813, 5.653], [7.48, 7.234, 5.295], [8.777, 3.821, 2.649], [6.25, 4.446, 0.503]], "Si": [[3.872, 8.88, 3.457], [8.934, 6.487, 5.449], [7.183, 4.348, 9.001], [0.705, 0.991, 0.171], [1.119, 0.196, 3.003], [7.977, 4.195, 4.02], [2.726, 5.647, 7.026], [7.631, 7.899, 0.65], [2.362, 0.678, 5.831], [3.549, 3.306, 5.229], [4.84, 8.796, 0.37], [3.672, 8.294, 7.38], [9.298, 2.667, 8.698]], "Ti": [[5.64, 3.172, 3.679], [2.852, 5.104, 0.428], [5.138, 6.494, 8.611]]}}, "run_times": ["a learned potential's quench at 7 K/ps in LAMMPS, 4 melts to a run, 4 runs (397 to 401 atoms): 4,176 to 4,391 s each on 4 vCPUs (AMD EPYC).", "a learned potential's quench of 6 small cells in LAMMPS (80 atoms): 273 s on 4 vCPUs (AMD EPYC).", "r²SCAN relaxation, 6 runs (80 to 81 atoms): 20 to 79 s each on 16 vCPUs (AMD EPYC).", "r²SCAN single point, 6 runs (80 to 81 atoms): 6 to 25 s each on 16 vCPUs (AMD EPYC, Intel Xeon).", "HSE06 single point, 6 runs (80 to 81 atoms): 13 to 39 s each on 16 vCPUs (AMD EPYC, Intel Xeon)."]}